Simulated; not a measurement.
{"formula": "VCr3Al2", "space_group": "P4mm", "property": "magnetocrystalline anisotropy and orbital moments", "method": {"name": "r²SCAN with spin–orbit coupling, in the projected form, by second variation, summed by tetrahedra", "program": "dft", "known_error": "On 20 ferromagnetic metals in our tests, given their measured structures and orders, it had the measured easy direction for 16 and the anisotropy constant within a factor of two for 10, but another order can reverse its sign. r²SCAN has no unique form for spins that can tilt. On 60 random magnets with small cells, in the DFT code but with smearing, older PAW data and coarser k-meshes, the spin–orbit part in its multicollinear form, which we trust less, differed from the projected form's by a median of 21%, and had the other sign for 6. In the projected form, second variation came within 10% of self-consistent runs for 56 of the 58 of those that had both."}, "notes": ["The anisotropy is for 0 K, and includes the dipolar energy. We haven't tested the orbital moments against measurements.", "The remaining notes are on the crystal's structure and ground state.", "r²SCAN can give a metal moments that are too large, or that the real one lacks, and can choose the wrong order."], "values": {"anisotropy_constant_MJ_per_m3": 0.11, "anisotropy_energy_meV_per_magnetic_atom": 0.014, "easy_axis": "c", "direction_is_clear_of_the_k_point_error": true, "spin_magnetisation_T": 0.05, "orbital_moments_μB": {"spins along c": {"V": -0.024, "Cr1": -0.01, "Cr2": -0.009, "Cr3": -0.005}, "spins along a": {"V": -0.017, "Cr1": -0.008, "Cr2": -0.007, "Cr3": -0.005}}}, "structure": {"cell": {"a": 3.047, "c": 8.826}, "sites": [["V", "1a", 0, 0, 0], ["Cr", "1a", 0, 0, 0.3601], ["Cr", "1b", 0.5, 0.5, 0.5052], ["Cr", "1b", 0.5, 0.5, 0.8598], ["Al", "1a", 0, 0, 0.6863], ["Al", "1b", 0.5, 0.5, 0.1796]], "relaxed_in": "r²SCAN", "starting_structure": "a guess, made by putting other elements into another crystal's structure, and relaxing or resizing it with learned potentials"}, "ground_state": {"method": "r²SCAN", "program": "dft", "energy_above_hull_meV_per_atom": null, "magnetic_order": "ferrimagnetic"}, "notes_on_the_results": {"notes": ["In the calculated order, spins are opposed in all of the Cr3–V pairs at 2.48 Å and in all of the Cr1–Cr2 pairs at 2.51 Å. An element's sites are numbered as they come in the structure. The real crystal's pattern can be another.", "Spin–orbit coupling is added to the collinear state by second variation. In r²SCAN the spin moments within atomic spheres are V −1.44, Cr1 −2.47, Cr2 2.48, Cr3 1.93, Al1 −0.08, Al2 0.05 μB. The magnetic atoms are taken to be those of V, Cr1, Cr2 and Cr3.", "The easy axis is c. Spins at right angles to it, along a, cost 0.0144 meV per magnetic atom more, so K = 0.113 MJ/m³, to within about 0.041 from the k-points and how they are summed.", "In meV per magnetic atom, the energy along a less that along c is made of +0.0299 from spin–orbit coupling in second variation with smearing, +0.0030 from removing the smearing and −0.0185 from the dipolar fields between the atoms (without a sample's shape). Half the change in each element's spin–orbit energy is V +0.0077, Cr +0.0225, Al −0.0005. That splits what two elements cause together equally between them, and would add up to the first part if second order were exact.", "Orbital moments are means over a site's atoms, projected on orthogonalised (Löwdin) atomic orbitals, in second variation, and positive where parallel to the atom's spin.", "The anisotropy field 2|K|/M would be 5.6 T and the hardness 7.42, but no field, magnetic hardness or energy product is given as a value where μ₀M is under 0.2 T.", "The dipolar part is summed over the spin density of the run without spin–orbit coupling. It leaves out each atom's field on itself, taking an atom to be all the points that lie nearest to it. With touching spheres as the atoms, it would be −0.0173 meV per magnetic atom, in place of −0.0185.", "In its projected form, r²SCAN sees the spin density only along the direction that is being tested, so a tilt of the spins away from that direction has no exchange field.", "The finest k-mesh has 3,456 points. The directions' energies are summed on it by tetrahedra, which have no smearing but converge more slowly with the k-mesh. The density, the spin and orbital moments and the elements' shares have a Gaussian smearing of 0.1 eV. The PAW data and the cutoff, of 528 eV, are the defaults of the DFT code.", "The remaining notes are on the crystal's structure and ground state.", "The energy above the hull isn't given."]}, "run_times": {"this_property": ["r²SCAN single point (6 atoms, 432 k-points, spin-polarised): 40 s on 4 vCPUs (Intel Xeon).", "NumPy and SciPy, dipolar sum over the spin density: 5 s on 4 vCPUs (Intel Xeon).", "r²SCAN single point with force-theorem magnetic anisotropy, continued from the converged state (6 atoms, 432 k-points, 3,456-point k-mesh for the non-self-consistent bands, spin-polarised): 5.1 min on 4 vCPUs (Intel Xeon).", "Together these used 24 vCPU-minutes."]}}